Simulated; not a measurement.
{"material": "Im-3m Nb(110) on R-3m Ba₃As₂O₈(01-12)", "family": "metals on semiconductors and insulators", "design": {"substrate": "Ba3As2O8", "film": "Nb", "fit": 1}, "method": "One abrupt interface between two stoichiometric slabs in vacuum, at 0 K, with the film strained to the substrate. Indices are on the axes of each space group's standard setting. Each crystal was relaxed beforehand in r²SCAN+rVV10 in VASP. The learned potential PET-MAD ranked its faces and endings, and with D3 chose the arrangement, and but for magnetic metals and some other magnets set the film's thinning and inner displacements and each slab's far face, which DFT holds as they are. r²SCAN+rVV10 in our DFT code (PAW, 480 eV, dipole correction) relaxed up to 6 Å on each side of the interface, and the same atoms of each slab alone, for up to three pairs of endings. The values are those of the pair with the highest work of separation less the cost of its two cuts, which is the potential's less what the bare slabs gain in DFT. Band edges are those of the unstrained bulk crystals in HSE06, plus any spin–orbit shift from r²SCAN in VASP, lined up by the atoms' potentials in each slab's middle, and followed to the interface along any field there.", "check_against_measurements": {"summary": "The barriers were compared with published measurements on 249 pairs, whatever face was measured and with a pair's two barriers related by its measured gap, and were 0.45 eV off for electrons and 0.53 for holes (root mean square), with the largest misses on wide gaps. Their differences between two substrates under one metal beat predicting none, though for electrons only narrowly without the gaps of over 5 eV, but those between two metals on one substrate didn't: they were 0.44 eV off against 0.38, though 70% of those measured at 0.2 eV or more had the right sign. The works were compared with those of 62 pairs, mostly from liquid drops on ceramics or glass and then raised by 28% (the median by which the solid metals' calculated surface energies exceed their liquids' measured surface tensions), and were 0.76 J/m² too high on average, most of all on nitrides, SiC and diamond, and their differences were worse than predicting none (1.04 against 0.54 J/m²). The dipole is unchecked. Where two metals' barriers were calculated to differ by 0.65 eV or more, the measured difference was typically a third of that, so a ranking of metals is the calculation's, and may not hold in real contacts. The 25 electron barriers that were calculated at 0.6 eV or less, with 1.5 eV or more for holes, were 0.5 eV too low on average. About a fifth of the library was added after this comparison: most of its magnets, ordered alloys and semimetals, every crystal of over 24 atoms, and those with Pr, Nd or a noble gas. Eleven electron barriers with those metals, seven of them Cr's, were then 0.77 eV off, or 0.43 without Cr on BN, which was 2.2 eV too low. Three more were stopped unfinished.", "properties": {"electron barrier": {"bar": "missed, with an error in a change of substrate of 0.63 eV, against a bar of 0.40 and 1.31 for predicting no change", "least_change_taken_as_resolved": "0.65 eV"}, "hole barrier": {"bar": "missed, with an error in a change of substrate of 0.80 eV, against a bar of 0.40 and 1.71 for predicting no change", "least_change_taken_as_resolved": "0.8 eV"}}, "failed": {"a barrier's change between two metals on one substrate": "an error of 0.44 eV, against a bar of 0.40 and 0.38 for predicting no change", "work of separation": "an error in a change of 1.04 J/m², against a bar of 0.45 and 0.54 for predicting no change"}}, "known_limit": "Against measurements of liquid metals on crystals with a gap, this method's works of separation did worse than predicting no change. They are those of ideal, clean faces, and can be many times the measured ones, above all on diamond, SiC and nitrides. Our DFT code often warns that a k-mesh, which is shifted off Γ, lacks the crystal's symmetry. For 107 bulk crystals with that warning, the HSE06 gaps were within 0.1 eV of VASP's. Its effect on the slabs is untested.", "warnings": ["Nothing tests how far the two crystals would react in time, or whether this interface could be grown. Other faces, endings or oxygen contents can give very different values."], "substrate": {"formula": "Ba3As2O8", "space_group": "R-3m", "lattice_lengths_A": [5.752, 5.752, 21.204], "face": "(01-12)", "cells_in_the_ending": 1, "outer_planes_before_relaxing": "BaO, O at 0.5 Å, As at 1.2 Å, BaO₄ at 2.0 Å", "on_the_relaxed_bare_face": "each element's outermost atom lies at a depth of 0.0 Å for O, 0.5 Å for Ba and 1.2 Å for As", "hse06_gap_eV": 6.27, "r2scan_rvv10_gap_without_spin_orbit_coupling_eV": 5.1, "spin_orbit_coupling_included": true, "bare_ionisation_energy_eV": 6.98, "bare_electron_affinity_eV": 0.71}, "film": {"formula": "Nb", "space_group": "Im-3m", "lattice_lengths_A": [3.294, 3.294, 3.294], "face": "(110)", "cells_in_the_ending": 1, "outer_planes_before_relaxing": "Nb, Nb at 2.3 Å", "note": "The lattice lengths are the unstrained crystal's, and the bare levels the strained film's.", "bare_work_function_eV": 4.74}, "fit": "6 cells of Nb(110) on 1 of Ba₃As₂O₈(01-12), with [1-1-1] along [2-1-10], in 44.9 Å² and 82 atoms; the film is strained by +0.8% and −3.2% in the plane and +1.9% along its normal", "values": {"electron_barrier_eV": 1.57, "hole_barrier_eV": 4.7, "work_of_separation_J_per_m2": 1.07, "shortest_distance_across_A": 2.14, "interface_dipole_eV": 2.45}, "standard_errors": {}, "definitions": {"electron_barrier_eV": "The substrate's conduction edge less the Fermi level.", "hole_barrier_eV": "The Fermi level less the substrate's valence edge.", "work_of_separation_J_per_m2": "The energy to part the interface into two relaxed slabs, with the film still strained.", "shortest_distance_across_A": "The shortest distance between an atom of the substrate and one of the film.", "interface_dipole_eV": "How far joining raises the film's levels against the substrate's, from where a common vacuum level puts them."}, "search": ["the learned potential PET-MAD, with D3's dispersion, relaxed 32 placings, and has a work of separation of 1.16 J/m² for this one", "Ba₃As₂O₈ ends, before relaxing and in one cell of its face, in BaO, O at 0.5 Å, As at 1.2 Å, BaO₄ at 2.0 Å"], "other_endings": [], "bonding": "shortest distance across 2.14 Å (Nb–O, the film's atom first); contacts within 1.17 times their covalent radii and 0.7 Å of both atoms' shortest: Nb–O 4.5 per nm² at 2.14–2.18 Å, Nb–Ba 4.5 per nm² at 3.16–3.74 Å", "structure": {"cell_A": [[5.752, 0.0, 0.0], [0.0, 7.809, 0.0], [0.0, 0.0, 43.2]], "symbols": "O Ba O As O O Ba O O As O Ba O O Ba O As O O Ba O O As O Ba O O Ba O As O O Ba O O As O Ba O O Ba O As O O Ba O O As O Ba O Nb Nb Nb Nb Nb Nb Nb Nb Nb Nb Nb Nb Nb Nb Nb Nb Nb Nb Nb Nb Nb Nb Nb Nb Nb Nb Nb Nb Nb Nb", "substrate_atoms": 52, "positions_from_the_learned_potential_A": [[5.75, 6.04, 6.86], [2.87, 5.35, 7.38], [5.74, 1.01, 7.64], [5.75, 7.21, 8.07], [1.45, 3.78, 8.94], [4.3, 3.78, 8.94], [2.88, 1.48, 9.1], [4.34, 6.94, 9.06], [1.41, 6.94, 9.05], [5.75, 3.59, 9.81], [0.0, 2.08, 10.58], [2.88, 5.32, 10.92], [5.75, 4.79, 11.03], [2.88, 0.26, 11.47], [0.0, 7.52, 11.6], [2.88, 2.97, 11.96], [2.88, 1.45, 12.68], [4.26, 5.88, 13.39], [1.49, 5.88, 13.39], [0.0, 3.57, 13.52], [1.49, 1.27, 13.66], [4.26, 1.27, 13.66], [2.88, 5.69, 14.36], [2.88, 4.16, 15.08], [0.0, 7.44, 15.37], [2.88, 6.9, 15.56], [0.0, 2.36, 15.99], [2.88, 1.83, 16.18], [0.0, 5.1, 16.47], [0.0, 3.57, 17.19], [1.39, 0.19, 17.9], [4.36, 0.19, 17.9], [2.88, 5.69, 18.03], [4.36, 3.39, 18.16], [1.39, 3.39, 18.16], [0.0, 0.0, 18.87], [5.75, 6.31, 19.65], [2.88, 1.71, 19.88], [5.74, 1.2, 20.1], [2.91, 4.47, 20.51], [0.02, 3.94, 20.56], [2.81, 7.22, 21.14], [2.87, 5.64, 21.75], [4.2, 1.94, 22.78], [1.48, 2.28, 22.45], [0.09, 7.68, 22.46], [1.43, 5.39, 22.61], [4.31, 5.45, 22.61], [2.71, 2.02, 23.59], [2.21, 0.64, 24.5], [5.67, 3.88, 24.13], [2.82, 3.36, 24.67], [0.07, 3.19, 36.34], [4.87, 4.5, 34.08], [0.08, 3.19, 31.7], [4.83, 4.5, 29.36], [0.05, 3.15, 27.26], [1.03, 5.8, 36.34], [0.08, 7.1, 34.08], [1.03, 5.8, 31.7], [0.08, 7.13, 29.33], [1.02, 5.85, 27.18], [1.99, 0.59, 36.34], [1.03, 1.89, 34.08], [1.99, 0.59, 31.7], [1.06, 1.89, 29.32], [2.0, 0.64, 26.64], [2.95, 3.19, 36.34], [1.99, 4.5, 34.08], [2.95, 3.19, 31.7], [1.98, 4.5, 29.36], [2.9, 3.23, 26.77], [3.91, 5.8, 36.34], [2.95, 7.1, 34.08], [3.91, 5.8, 31.7], [2.95, 7.13, 29.32], [3.88, 5.87, 27.15], [4.87, 0.59, 36.34], [3.91, 1.89, 34.08], [4.87, 0.59, 31.7], [3.89, 1.88, 29.3], [4.86, 0.64, 27.04]], "relaxed_positions_A": [[5.75, 6.04, 6.86], [2.87, 5.35, 7.38], [5.74, 1.01, 7.64], [5.75, 7.21, 8.07], [1.45, 3.78, 8.94], [4.3, 3.78, 8.94], [2.88, 1.48, 9.1], [4.34, 6.94, 9.06], [1.41, 6.94, 9.05], [5.75, 3.59, 9.81], [0.0, 2.08, 10.58], [2.88, 5.32, 10.92], [5.75, 4.79, 11.03], [2.88, 0.26, 11.47], [0.0, 7.52, 11.6], [2.88, 2.97, 11.96], [2.88, 1.45, 12.68], [4.26, 5.88, 13.39], [1.49, 5.88, 13.39], [0.0, 3.57, 13.52], [1.49, 1.27, 13.66], [4.26, 1.27, 13.66], [2.88, 5.69, 14.36], [2.88, 4.16, 15.08], [0.0, 7.44, 15.37], [2.88, 6.9, 15.56], [0.0, 2.36, 15.99], [2.88, 1.83, 16.18], [0.0, 5.1, 16.47], [0.0, 3.57, 17.19], [1.39, 0.19, 17.9], [4.36, 0.19, 17.9], [2.88, 5.69, 18.03], [4.36, 3.39, 18.16], [1.39, 3.39, 18.16], [0.0, 0.0, 18.87], [5.75, 6.27, 19.54], [2.88, 1.72, 19.94], [5.74, 1.17, 20.1], [2.9, 4.46, 20.47], [0.01, 3.95, 20.61], [2.8, 7.2, 21.01], [2.87, 5.66, 21.69], [4.18, 2.02, 22.65], [1.47, 2.3, 22.42], [0.1, 7.73, 22.59], [1.44, 5.42, 22.55], [4.32, 5.49, 22.53], [2.74, 2.07, 23.53], [2.3, 0.68, 24.41], [5.67, 3.96, 24.14], [2.83, 3.4, 24.6], [0.07, 3.24, 36.29], [4.87, 4.54, 34.02], [0.07, 3.24, 31.65], [4.84, 4.54, 29.31], [0.03, 3.15, 27.19], [1.03, 5.84, 36.29], [0.07, 7.15, 34.02], [1.03, 5.84, 31.65], [0.11, 7.17, 29.31], [1.09, 5.88, 27.13], [1.99, 0.64, 36.29], [1.03, 1.94, 34.02], [1.99, 0.64, 31.65], [1.05, 1.92, 29.3], [2.03, 0.65, 26.58], [2.95, 3.24, 36.29], [1.99, 4.54, 34.02], [2.95, 3.24, 31.65], [1.98, 4.52, 29.3], [2.88, 3.25, 26.74], [3.91, 5.84, 36.29], [2.95, 7.15, 34.02], [3.91, 5.84, 31.65], [2.99, 7.17, 29.28], [3.94, 5.89, 27.08], [4.87, 0.64, 36.29], [3.91, 1.94, 34.02], [4.87, 0.64, 31.65], [3.88, 1.92, 29.26], [4.88, 0.64, 27.0]], "largest_force_eV_per_A": 0.061}, "run_times": ["structure search with the learned potential PET-MAD and D3 (82 atoms): 205 s on 16 vCPUs (AMD EPYC).", "r²SCAN+rVV10 potentials and edges of a bulk crystal in our DFT code (13 atoms): 8 s on 16 vCPUs (AMD EPYC).", "HSE06 band edges of a bulk crystal in our DFT code (13 atoms): 15 s on 16 vCPUs (AMD EPYC).", "r²SCAN+rVV10 relaxation of a slab in our DFT code, 3 runs (30 to 82 atoms): 20 to 404 s each on 16 vCPUs (AMD EPYC, Intel Xeon).", "r²SCAN+rVV10 single point of a slab in our DFT code, 3 runs (30 to 82 atoms): 18 to 201 s each on 16 vCPUs (AMD EPYC, Intel Xeon)."]}